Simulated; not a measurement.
{"property": "binding of a point defect to a dislocation", "host": "Zr", "host_structure": "hcp", "dislocation": "prismatic ⟨a⟩ edge dislocation", "burgers_vector": "1/3⟨11-20⟩, 3.18 Å long", "line": "[0001]", "glide_plane": "{1-100}", "defect": "Pd in place of Zr", "series": ["Substitutes for Zr, and its vacancy, at the prismatic ⟨a⟩ edge dislocation in Zr, by defect", "Pd in place of Zr at the dislocations of Zr, by dislocation", "Substitutional Pd at the prismatic ⟨a⟩ edge dislocation in hcp elements, by host"], "definition": "The defect's energy in the perfect crystal less that at its best place found at the core, each over the same cell without it, so that a positive value means attraction. The defect is defined by the atoms added and removed, and may take any shape.", "cell": "A periodic cell of 648 atoms, 10.2 Å long along the line, has two straight dislocations of opposite sign. Each lies 25 Å from the nearest other, and the cell was strained to cancel its mean normal stresses across the line, which leaves shear stresses of up to 0.1 GPa. Like dislocations repeat every 43 Å on a glide plane, which makes a split or spread core narrower than a lone one. One dislocation takes the defect.", "method": "Plane-wave PAW DFT in our DFT code, at 0 K, with no vibrations or spin–orbit coupling. Every run has a cutoff of 330 eV (the middle of its fade, and below the program's default for many elements) and Gaussian smearing of 0.25 eV. PBEsol relaxed the structures, at its own lattice. The values in r²SCAN and RPBE are single points on those, scaled to each one's own volume. Each supercell's energy follows our DFT code's search for lower electronic states, magnetic ones included. The reference is a perfect supercell of 256 atoms with the same length along the line. Forces are under 0.02 eV/Å, with the atoms over 13 Å across the line from the defect held, on a 1×1×2 k-mesh that is shifted by a quarter step. Half-shifted meshes of 2×2×6 and 3×3×6 in the two cells, run from the same moments with no new search, change PBEsol's binding by +0.01 eV, which is added to each method's value. They also decide between places within 0.08 eV.", "search": "At the core the learned potential PET-MAD made 47 relaxations, from unlike sites and from random leaps. DFT relaxed 4 structures: the lowest of those and some sites picked for their strain or bonding. The perfect crystal was searched likewise, with 1 in DFT.", "known_errors": "This kind of calculation narrowly missed its check against measurements. r²SCAN gave 9 of 13 bindings within a factor of 1.5 (median error 18%), while H in Al, N in Fe, O in Ta and Ag in Al were 36 to 70% too weak. Differences between like cases had 13 of 16 signs right, but a median error of 53%, where 50% was allowed. That covers only the hosts Al, Fe, Ni, Cu, Ag, Ta and W. In a test with embedded-atom potentials, this cell bound a vacancy 27% more strongly in Mg and 57% more strongly in Zr than a cell over twice as wide. In 5 DFT repeats, a line at least half as long again changed the binding by 0.015 eV (3%) on average. In 11 random cases, a search twice as wide and from another seed changed none by over 0.03 eV (3%). On nine bindings in Al, Cu, Mo and W, eight of them in smaller cells, r²SCAN in VASP differed by 0.012 eV (2%) on average, and by at most 0.035 eV (9%). On 27 in Al, Nb and Ta it differed by 0.029 eV (4%) on average, and most for Fe, whose moments differed too: by 0.12 eV (14%) in Ta, and by 0.23 eV in Nb, where our DFT code found no binding. In 58 tests of r²SCAN, PBEsol and RPBE on small cells, these settings gave forces within 0.5% of those at 600 eV with the default cores.", "binding_energy_eV": {"PBEsol": 0.84, "r²SCAN": 1.1, "RPBE": 0.95}, "agreement": "All find attraction. They span 0.26 eV, or 27% of their mean size.", "by_place": {"about": "PBEsol's binding at each unlike place that it relaxed, on the relaxations' mesh, plus the finer meshes' change of the best place's binding. So the other rows can be 0.1 eV off.", "columns": ["x from the core's middle (Å)", "y", "the clean site's volume (% over the crystal's)", "nearest atoms", "binding (eV)"], "rows": [[1.0, -1.3, -4.2, "11 Zr at 2.71–3.35 Å", 0.84], [-2.0, -1.3, -4.0, "11 Zr at 2.71–3.36 Å", 0.82], [19.2, 3.0, 0.0, "12 Zr at 3.05–3.20 Å", 0.05, "between the dislocations"], [1.1, 2.2, 9.0, "7 Zr at 2.65–3.30 Å", -0.27]]}, "structures_in_PBEsol": {"about": "Of the main states. Atoms are given in Å from the guest, with z along the line, and at the core y normal to {1-100}. The crystal's nearest neighbours are 3.17 Å apart. A Löwdin charge depends on its basis, and suits only a comparison of the two places.", "clean_core": {"atoms_unlike_the_crystal's_by_common_neighbour_analysis_in_5.12_ang_of_line": {"other": 16}}, "at_the_core": {"ang_from_the_core's_middle": 1.6, "side": "the extra half-plane's (compressed)", "clean_site's_Voronoi_volume_percent_over_the_crystal's": -4.2, "nearest_atoms": "11 Zr at 2.71–3.35 Å", "ang_off_its_site": 0.18, "host_atoms_that_moved_over_0.3_bonds": 0, "Lowdin_charge_e": 0.24, "moment_added_to_the_cell_muB": 0.0, "atoms": ["Pd 0.00 0.00 0.00", "Zr 2.70 -0.13 0.00", "Zr -2.70 -0.19 0.00", "Zr 0.08 2.75 0.00", "Zr 0.01 -1.61 2.34", "Zr 0.01 -1.60 -2.35", "Zr -1.48 1.12 2.62", "Zr -1.48 1.12 -2.62", "Zr 1.48 1.13 2.66", "Zr 1.48 1.13 -2.66", "Zr 1.57 -2.96 0.00", "Zr -1.52 -2.98 0.00", "Zr -2.97 -1.80 2.56", "Zr -2.97 -1.80 -2.57", "Zr -3.24 2.86 0.00", "Zr 2.99 -1.80 2.57", "Zr 2.99 -1.80 -2.57", "Zr 3.44 2.89 0.00"]}, "in_the_perfect_crystal": {"nearest_atoms": "12 Zr at 3.08–3.13 Å", "ang_off_its_site": 0.0, "host_atoms_that_moved_over_0.3_bonds": 0, "Lowdin_charge_e": 0.19, "moment_added_to_the_cell_muB": 0.0, "atoms": ["Pd 0.00 0.00 0.00", "Zr 1.54 -0.89 2.51", "Zr -0.01 1.79 2.51", "Zr 1.54 -0.89 -2.52", "Zr -1.55 -0.89 -2.51", "Zr -0.01 1.78 -2.52", "Zr -1.55 -0.89 2.52", "Zr 1.60 2.68 0.00", "Zr -1.52 -2.73 0.00", "Zr 3.12 0.05 0.00", "Zr 1.52 -2.73 0.00", "Zr -3.13 0.05 0.00", "Zr -1.61 2.68 0.00", "Zr 3.19 1.85 2.58", "Zr 3.19 1.85 -2.58", "Zr 0.00 -3.69 2.58", "Zr 0.00 -3.69 -2.58", "Zr -3.20 1.85 -2.58", "Zr -3.20 1.85 2.58"]}}, "run_times": ["PBEsol relaxation of the host alone in the dipole's cell, with a search for lower electronic states, in our DFT code (648 atoms): 279 s on one H100.", "a search of a defect's sites and shapes, with the learned potential PET-MAD, 2 runs (256 to 648 atoms): 112 to 153 s each on 16 vCPUs (AMD EPYC, Intel Xeon).", "PBEsol relaxation of the defect in the dipole's cell, with a search for lower electronic states, in our DFT code, 4 runs (648 atoms): 226 to 280 s each on one H100.", "PBEsol single point of the host alone in the dipole's cell, on a finer mesh, in our DFT code (648 atoms): 116 s on one H100.", "PBEsol single point of the defect in the dipole's cell, on a finer mesh, in our DFT code, 2 runs (648 atoms): 112 to 137 s each on one H100.", "r²SCAN single point of the defect in the dipole's cell, with a search for lower electronic states, in our DFT code (648 atoms): 457 s on one H100.", "r²SCAN single point of the host alone in the dipole's cell, with a search for lower electronic states, in our DFT code (648 atoms): 447 s on one H100.", "RPBE single point of the defect in the dipole's cell, with a search for lower electronic states, in our DFT code (648 atoms): 204 s on one H100.", "RPBE single point of the host alone in the dipole's cell, with a search for lower electronic states, in our DFT code (648 atoms): 210 s on one H100.", "PBEsol relaxation of the host alone in the perfect supercell, with a search for lower electronic states, in our DFT code (256 atoms): 39 s on one H100.", "PBEsol relaxation of the defect in the perfect supercell, with a search for lower electronic states, in our DFT code (256 atoms): 45 s on one H100.", "PBEsol single point of the host alone in the perfect supercell, on a finer mesh, in our DFT code (256 atoms): 26 s on one H100.", "PBEsol single point of the defect in the perfect supercell, on a finer mesh, in our DFT code (256 atoms): 38 s on one H100.", "r²SCAN single point of the defect in the perfect supercell, with a search for lower electronic states, in our DFT code (256 atoms): 74 s on one H100.", "r²SCAN single point of the host alone in the perfect supercell, with a search for lower electronic states, in our DFT code (256 atoms): 64 s on one H100.", "RPBE single point of the defect in the perfect supercell, with a search for lower electronic states, in our DFT code (256 atoms): 45 s on one H100.", "RPBE single point of the host alone in the perfect supercell, with a search for lower electronic states, in our DFT code (256 atoms): 40 s on one H100."]}